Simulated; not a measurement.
{"series": "Local modes of Si_In–v_In(-2) across hosts", "what_changes": "the host", "about": "These values are gathered from the members' own records, and the series may have further members that aren't given here. A pair of members is compared in the methods that have both. The methods disagree on it if two put it in opposite orders, each by more than any stated margin, and it's otherwise too close to tell if one is within that margin. Signs are counted likewise. A percentage is null where the mean size is within the margin. Agreement between methods doesn't show that they're right.", "quantities": [{"quantity": "the harmonic wavenumber of the highest local vibrational mode of the defect's light atoms and their neighbours, in cm⁻¹", "methods_and_checks": ["Plane-wave PAW DFT in VASP, by finite displacements, in cells of 64 to 224 sites. Each method relaxes the defect itself, on one fixed lattice. A mode counts as local only outside the host's phonon bands, so a defect with none may still vibrate faster than one whose mode lies in a gap between them. Another method's value is for the mode that is highest in r²SCAN, though it may not be that method's own highest. It's r²SCAN's value times their ratio, which may be from a smaller cell or fewer k-points. A small v is a vacancy. For modes of heavier atoms, r²SCAN passed a check against 45 measured lines in semiconductors, with none in an oxide. It found no mode for one. Its harmonic values of the rest were 2.0% off on average and 9% at worst, and its changes between defects in one host were 8% off, with the right sign in 269 of the 270 that were over 3%. HSE06 was about 2% off, and PBEsol and RPBE 3 to 4% too low."], "members": [{"member": "In₀.₅Ga₀.₅As, with In and Ga in alternate (001) planes (the real alloy is mostly random)", "note": "In r²SCAN it lies 35% above the host's phonon bands. The light atom with the largest share is Si (82%), which is nearest to As at 2.40 Å and As at 2.43 Å.", "r²SCAN": 360.0, "HSE06": 370.0, "PBEsol": 354.0, "RPBE": 357.0}, {"member": "bixbyite In₂O₃", "note": "In r²SCAN it lies 46% above the host's phonon bands. The light atom with the largest share is Si (34%), which is nearest to O at 1.63 Å and O at 1.68 Å.", "r²SCAN": 919.0, "HSE06": 927.0, "PBEsol": 887.0}, {"member": "zinc-blende InP", "note": "In r²SCAN it lies 30% above the host's phonon bands. The light atom with the largest share is Si (61%), which is nearest to P at 2.25 Å and P at 2.32 Å.", "r²SCAN": 443.0, "HSE06": 450.0, "PBEsol": 430.0, "RPBE": 440.0}], "agreement": {"margin": 10.0, "all methods": {"on_each_member's_sign": {"agree": 3, "disagree": 0}, "on_each_pair's_order": {"agree": 3, "disagree": 0}}, "HSE06 against r²SCAN": {"on_each_member's_sign": {"agree": 3, "disagree": 0}, "on_each_pair's_order": {"agree": 3, "disagree": 0}, "mean_difference": 8.33, "mean_absolute_difference_as_percent_of_the_mean_size": 1.5, "mean_absolute_difference_in_changes_between_members_as_percent_of_their_mean_size": 0.5}, "PBEsol against r²SCAN": {"on_each_member's_sign": {"agree": 3, "disagree": 0}, "on_each_pair's_order": {"agree": 3, "disagree": 0}, "mean_difference": -17.0, "mean_absolute_difference_as_percent_of_the_mean_size": 3.0, "mean_absolute_difference_in_changes_between_members_as_percent_of_their_mean_size": 4.7}, "RPBE against r²SCAN": {"on_each_member's_sign": {"agree": 2, "disagree": 0}, "on_each_pair's_order": {"agree": 1, "disagree": 0}, "mean_difference": -3.0, "mean_absolute_difference_as_percent_of_the_mean_size": 0.7, "mean_absolute_difference_in_changes_between_members_as_percent_of_their_mean_size": 0.0}}}]}